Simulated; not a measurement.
{"property": "local vibrational modes of a defect", "host": "monoclinic ZrO₂", "formula": "ZrO2", "defect": "Ge on a site of Zr paired with Si on a site of Zr", "symbol": "Ge_Zr–Si_Zr", "charge": "0", "space_group_of_the_host": "P2_1/c", "series": ["Local modes of Si on a site of Zr paired with another defect, in monoclinic ZrO₂", "Local modes of Ge_Zr–Si_Zr in monoclinic ZrO₂, by charge", "Local modes of Ge_Zr–Si_Zr(0) across hosts"], "method": "Every value is calculated by DFT, and not measured, in the plane-wave PAW program VASP 6.6.1, and is in the meta-GGA r²SCAN unless it's under another method's name. The cell has 72 sites, on the lattice of r²SCAN in our DFT code, with one mean-value k-point, a cutoff of 500 eV and the PAW files Ge_d, O_GW_new, Si and Zr_sv_GW. Each run began with a rough one in PBEsol. The form and spin that it starts from were the lowest at this charge in HSE06, in a search of many sites, shapes and spins in our DFT code, on an earlier build, in which this charge is stable for some Fermi levels. That leaves out states whose carrier spreads into the host's bands. Such a search misses a lower form in about 4% of cases. r²SCAN relaxed that start, and moved the light atom (Si#1) by ±0.02 Å along three axes. The other force constants began as the perfect supercell's in r²SCAN, with guessed springs for new bonds. Those that a local mode needs were then calculated, by further moves along it, until at least 95% of it lay along calculated moves. That analysis is by our own code. To compare methods, the screened hybrid HSE06 and the GGAs PBEsol and RPBE were each set to relax the defect in that cell, and to move it there along the highest of those modes, up to three (only the highest of a degenerate set), allowing for a small change in their shape. All keep that one lattice. Each method's own would change its values. There is no dispersion term, spin–orbit coupling, temperature or zero-point expansion of the lattice.", "lab_check": "For modes of heavier atoms, r²SCAN passed a check against 45 measured lines in semiconductors, with none in an oxide. It found no mode for one. Its harmonic values of the rest were 2.0% off on average and 9% at worst, and its changes between defects in one host were 8% off, with the right sign in 269 of the 270 that were over 3%. HSE06 was about 2% off, and PBEsol and RPBE 3 to 4% too low. Over both H and heavier atoms, 45 isotope shifts were 4.6% off. Most of the measured lines were read in abstracts, reviews and tables, and no mode in a gap of the host's bands was among them.", "known_error": "In 95 defects in oxides, nitrides and other crystals with wide gaps, a cell of about twice this size changed local modes by 0.5% on average and 2.6% at most, but for one that relaxed otherwise. A 2×2×2 k-mesh changed those of about 120 defects by 0.2% on average and 3% at most. Harder PAW files at 950 eV changed 115 defects' modes by 0.5% on average and 7% at most. Moving every atom changed three defects' by at most 0.2%. A mode near a band's edge can count as local in one cell and not in another, and one can be missed if it's weakly localised, above all in a gap, or if it lies mostly on a displaced neighbour. Under 1,000 cm⁻¹ HSE06's values, which come from its forces, are now and then rough. ", "definitions": "A local mode here lies outside the perfect crystal's phonon bands (over 1% above their top, or in a gap and 2.5% clear of them), and has at least 30% of its kinetic energy on the light atoms and their neighbours. The defect's other atoms may have modes of their own, which are given apart, and only where they were calculated and lie over 2% above the bands. The point group is that of the atoms within about 3 Å of the defect, to 0.05 Å. Modes that it makes degenerate are given as one, at their mean, since the cell's shape and its k-points can split them, and can lower the point group too. Wavenumbers are harmonic unless they're called anharmonic, and are for each element's commonest isotope. Whether a mode shows in infrared absorption or Raman scattering isn't calculated. A light atom's force constants and own wavenumbers are with every other atom held, along its three principal axes, and aren't lines of a spectrum. Its quartiles are those of the wavenumbers among which its kinetic energy along that axis is shared once all atoms move. Inside the host's bands these are rough, since they rest mostly on the perfect crystal's force constants, and are no sharp lines. A small v is a vacancy.", "structure_in_r²SCAN": {"shape": "One Ge lies on a 7-fold site of Zr, with 5 O at 1.81 to 1.95 Å. One Si lies 0.56 Å from a 7-fold site of Zr, with 4 O at 1.64 to 1.71 Å. Those two atoms are 3.93 Å apart.", "point_group": "C1", "atoms_Å": {"Si#1": "0.000 0.000 0.000", "O#2": "-1.250 -1.028 -0.277", "O#3": "-0.566 1.356 0.751", "O#4": "1.112 -0.854 0.903", "O#5": "-0.064 0.570 -1.606", "Ge#6": "-0.083 -3.037 2.489"}, "largest_force_left_eV/Å": 0.008}, "electrons_in_r²SCAN": {"net_spin_μB": 0, "least_gap_within_one_spin_at_the_k_point_eV": 4.34, "energies_of_other_net_spins_above_it_unrelaxed_eV": {"2 μB": 4.36}}, "top_of_the_host's_phonon_bands_in_r²SCAN": "806 cm⁻¹, from the force constants of a perfect cell of 144 sites. Those lack the long-range field of the longest longitudinal optical waves, which may lie higher, or in a gap. Without that field a gap among the optical bands can also close, and a mode in it then isn't listed.", "local_modes": [{"r²SCAN_wavenumber_cm⁻¹": 939, "degeneracy": 1, "lies": "16% above the host's phonon bands", "motion": "It mainly stretches O#2–Si#1.", "shares_of_its_kinetic_energy": {"O#2": 0.7, "Si#1": 0.2, "O#5": 0.05}, "moves_for_a_longest_of_1": {"Si#1": "0.29 0.24 0.15", "O#2": "-0.74 -0.68 -0.03", "O#5": "0.07 0.14 -0.23"}, "changes_of_bonds_with_those_moves": {"Si#1–O#2": 1.38, "Si#1–O#3": -0.15, "Si#1–O#4": -0.14, "Si#1–O#5": 0.33}, "isotopes_in_r²SCAN": [{"change": "³⁰Si in place of ²⁸Si at Si#1", "wavenumber_cm⁻¹": 933, "shift_cm⁻¹": -5.9}, {"change": "¹⁸O in place of ¹⁶O at O#2", "wavenumber_cm⁻¹": 903, "shift_cm⁻¹": -36.2}], "by_method_cm⁻¹": {"r²SCAN": 939, "HSE06": 940, "PBEsol": 902, "RPBE": 914}, "methods'_range_as_%_of_their_mean": 4.1}, {"r²SCAN_wavenumber_cm⁻¹": 875, "degeneracy": 1, "lies": "9% above the host's phonon bands", "motion": "It mainly stretches O#3–Si#1.", "shares_of_its_kinetic_energy": {"O#3": 0.58, "Si#1": 0.28, "O#5": 0.04}, "moves_for_a_longest_of_1": {"Si#1": "0.20 -0.48 -0.10", "O#2": "-0.05 -0.04 0.02", "O#3": "-0.30 0.79 0.54", "O#4": "-0.10 0.09 -0.06", "O#5": "0.04 0.11 -0.24"}, "changes_of_bonds_with_those_moves": {"Si#1–O#2": -0.11, "Si#1–O#3": 1.5, "Si#1–O#4": -0.47, "Si#1–O#5": 0.34}, "isotopes_in_r²SCAN": [{"change": "³⁰Si in place of ²⁸Si at Si#1", "wavenumber_cm⁻¹": 867, "shift_cm⁻¹": -8.1}, {"change": "¹⁸O in place of ¹⁶O at O#3", "wavenumber_cm⁻¹": 850, "shift_cm⁻¹": -25.9}], "by_method_cm⁻¹": {"r²SCAN": 875, "HSE06": 880, "PBEsol": 841, "RPBE": 849}, "methods'_range_as_%_of_their_mean": 4.5}], "light_atoms_in_r²SCAN": [{"atom": "Si#1", "neighbours_Å": {"O#2": 1.642, "O#3": 1.65, "O#4": 1.668, "O#5": 1.705}, "principal_axes": [{"axis": "0.69 0.22 0.69", "force_constant_eV/Å²": 42.2, "own_wavenumber_cm⁻¹": 640, "quartiles_cm⁻¹": [370, 590, 810]}, {"axis": "0.25 -0.97 0.05", "force_constant_eV/Å²": 39.9, "own_wavenumber_cm⁻¹": 623, "quartiles_cm⁻¹": [340, 530, 880]}, {"axis": "-0.68 -0.14 0.72", "force_constant_eV/Å²": 26.9, "own_wavenumber_cm⁻¹": 511, "quartiles_cm⁻¹": [260, 410, 650]}]}], "bonds_by_method_Å": {"mean from Si#1 to O#2, O#3, O#4 and O#5": {"r²SCAN": 1.666, "HSE06": 1.665, "PBEsol": 1.681, "RPBE": 1.68}}, "host_crystal": {"primitive_cell_Å": ["5.1534 0.0000 -0.0098", "0.0000 5.2249 0.0000", "-0.8617 0.0000 5.2606"], "supercell_matrices": {"72 sites": [[-1, 1, 1], [-1, -1, 1], [1, 0, 2]]}}, "run_times": ["r²SCAN relaxation, force constants and local modes, in VASP, in the small cell (72 atoms): 4,085 s on 16 vCPUs (Intel Xeon).", "HSE06 relaxation and displacements, in VASP, in the small cell (72 atoms): 2,532 s on 32 vCPUs (AMD EPYC).", "PBEsol relaxation and displacements, in VASP, in the small cell (72 atoms): 1,114 s on 16 vCPUs (AMD EPYC).", "RPBE relaxation and displacements, in VASP, in the small cell (72 atoms): 911 s on 16 vCPUs (AMD EPYC).", "r²SCAN single point at another spin, in VASP, in the small cell (72 atoms): 258 s on 16 vCPUs (AMD EPYC)."]}